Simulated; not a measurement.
{"material": "Pnma LaYO₃(001) on R-3m B₆As(10-11)", "family": "junctions of semiconductors and insulators", "design": {"substrate": "B6As", "film": "LaYO3", "fit": 1}, "method": "One abrupt interface between two stoichiometric slabs in vacuum, at 0 K, with the film strained to the substrate. Indices are on the axes of each space group's standard setting. Each crystal was relaxed beforehand in r²SCAN+rVV10 in VASP. The learned potential PET-MAD ranked its faces and endings, and with D3 chose the arrangement, and but for magnetic metals and some other magnets set the film's thinning and inner displacements and each slab's far face, which DFT holds as they are. r²SCAN+rVV10 in our DFT code (PAW, 480 eV, dipole correction) relaxed up to 6 Å on each side of the interface, and the same atoms of each slab alone, for up to three pairs of endings. The values are those of the pair with the highest work of separation less the cost of its two cuts, which is the potential's less what the bare slabs gain in DFT. Band edges are those of the unstrained bulk crystals in HSE06, plus any spin–orbit shift from r²SCAN in VASP, lined up by the atoms' potentials in each slab's middle, and followed to the interface along any field there.", "check_against_measurements": {"summary": "The valence offsets were compared with published measurements on 103 pairs, whatever face was measured, and the conduction offsets on 40, many of them derived from measured gaps. They were 0.91 and 0.93 eV off (root mean square). Half of the valence offsets were within 0.38 eV, but 19 missed by over 1 eV, and the worst by 3.9 eV. Sorted afterwards, those with a face that is said to be made neutral by a partly filled plane, or with a warning of a field, did no better than predicting no change, and those with a gap of over 6 eV were about 1.2 eV off. The work and the dipole are unchecked. About a fifth of the library was added after this comparison: most of its magnets, ordered alloys and semimetals, every crystal of over 24 atoms, and those with Pr, Nd or a noble gas.", "properties": {"valence offset": {"bar": "missed, with a mean error in a change of 0.92 eV, against a bar of 0.35 and 1.76 for predicting no change", "least_change_taken_as_resolved": "0.95 eV"}, "conduction offset": {"bar": "missed, with a mean error in a change of 0.70 eV, against a bar of 0.35 and 1.42 for predicting no change", "least_change_taken_as_resolved": "0.95 eV"}}}, "warnings": ["Nothing tests how far the two crystals would react in time, or whether this interface could be grown. Other faces, endings or oxygen contents can give very different values."], "caution": "Some of these results are doubtful; see the notes after them.", "substrate": {"formula": "B6As", "space_group": "R-3m", "lattice_lengths_A": [6.13, 6.13, 11.879], "face": "(10-11)", "cells_in_the_ending": 1, "outer_planes_before_relaxing": "As, B₂ at 0.5 Å, B₂ at 1.1 Å, B₄ at 1.9 Å", "on_the_relaxed_bare_face": "each element's outermost atom lies at a depth of 0.0 Å for As and 0.8 Å for B", "hse06_gap_eV": 3.39, "r2scan_rvv10_gap_without_spin_orbit_coupling_eV": 2.84, "spin_orbit_coupling_included": true, "bare_ionisation_energy_eV": 7.12, "bare_electron_affinity_eV": 3.73}, "film": {"formula": "LaYO3", "space_group": "Pnma", "lattice_lengths_A": [6.075, 8.487, 5.868], "face": "(001)", "cells_in_the_ending": 1, "outer_planes_before_relaxing": "O₂, O at 0.4 Å, La₂Y₂ at 1.1 Å, O at 1.9 Å", "on_the_relaxed_bare_face": "each element's outermost atom lies at a depth of 0.0 Å for O, 0.6 Å for La and 0.9 Å for Y", "note": "The lattice lengths are the unstrained crystal's, and the bare levels the strained film's.", "hse06_gap_eV": 6.36, "r2scan_rvv10_gap_without_spin_orbit_coupling_eV": 4.99, "spin_orbit_coupling_included": true, "bare_ionisation_energy_eV": 5.7, "bare_electron_affinity_eV": -0.66}, "fit": "1 cell of LaYO₃(001) on 2 of B₆As(10-11), with [100] along [1-210], in 53.2 Å² and 182 atoms; the film is strained by +2.2% and +0.9% in the plane and −1.3% along its normal", "values": {"valence_offset_eV": -1.37, "conduction_offset_eV": 1.59, "work_of_separation_J_per_m2": 1.94, "shortest_distance_across_A": 1.42, "interface_dipole_eV": -2.8, "alignment": "straddling (type I), with the lower conduction edge in B₆As and the higher valence edge in B₆As"}, "standard_errors": {}, "definitions": {"valence_offset_eV": "The film's valence edge less the substrate's.", "conduction_offset_eV": "The film's conduction edge less the substrate's.", "work_of_separation_J_per_m2": "The energy to part the interface into two relaxed slabs, with the film still strained.", "shortest_distance_across_A": "The shortest distance between an atom of the substrate and one of the film.", "interface_dipole_eV": "How far joining raises the film's levels against the substrate's, from where a common vacuum level puts them."}, "search": ["the learned potential PET-MAD, with D3's dispersion, relaxed 32 placings, and has a work of separation of 2.21 J/m² for this one", "B₆As ends, before relaxing and in one cell of its face, in As, B₂ at 0.5 Å, B₂ at 1.1 Å, B₄ at 1.9 Å", "LaYO₃ ends, before relaxing and in one cell of its face, in O₂, O at 0.4 Å, La₂Y₂ at 1.1 Å, O at 1.9 Å"], "other_endings": [], "bonding": "shortest distance across 1.42 Å (O–B, the film's atom first); contacts within 1.17 times their covalent radii and 0.7 Å of both atoms' shortest: O–B 1.9 per nm² at 1.42 Å, O–As 1.9 per nm² at 1.79 Å, Y–As 1.9 per nm² at 3.05 Å, Y–B 1.9 per nm² at 3.07 Å, La–B 3.8 per nm² at 3.12–3.16 Å, La–As 1.9 per nm² at 3.13 Å", "structure": {"cell_A": [[-3.538, 5.006, 0.0], [-7.084, -5.006, 0.0], [0.0, 0.0, 53.76]], "symbols": "As B B B B B B B B B B B B As As B B B B B B B B B B B B As As B B B B B B B B B B B B As As B B B B B B B B B B B B As As B B B B B B B B B B B B As As B B B B B B B B B B B B As As B B B B B B B B B B B B As As B B B B B B B B B B B B As O O O La Y Y La O O O O O O La Y Y La O O O O O O La Y Y La O O O O O O La Y Y La O O O O O O La Y Y La O O O O O O La Y Y La O O O O O O La Y Y La O O O", "substrate_atoms": 112, "positions_from_the_learned_potential_A": [[-6.36, -0.75, 7.38], [-1.94, 2.38, 8.24], [-3.3, 1.42, 8.32], [-3.49, 3.08, 8.65], [-1.79, 0.68, 8.65], [-7.91, -3.06, 9.52], [-9.07, -1.42, 9.52], [-4.42, 1.8, 9.61], [-3.31, 0.24, 9.61], [-1.82, 0.76, 10.42], [-3.43, 3.04, 10.42], [-1.88, 2.43, 10.88], [-3.32, 1.41, 11.11], [-6.19, -0.62, 11.51], [-7.97, -1.88, 12.47], [-3.74, 1.11, 12.83], [-5.2, 0.08, 13.08], [-7.01, -3.26, 13.54], [-8.95, -0.51, 13.54], [-2.64, 0.73, 14.33], [-3.74, 2.28, 14.33], [-0.89, 0.53, 14.48], [-3.33, 3.99, 14.48], [-8.91, -0.49, 15.27], [-6.97, -3.23, 15.27], [-3.64, 1.18, 15.73], [-5.11, 0.15, 15.98], [-7.96, -1.87, 16.34], [-2.66, 1.88, 17.31], [-5.51, -0.14, 17.67], [-6.97, -1.17, 17.93], [-1.7, 0.49, 18.39], [-3.64, 3.24, 18.39], [-9.72, -0.53, 19.18], [-7.28, -3.98, 19.18], [-7.97, -0.72, 19.32], [-6.88, -2.27, 19.32], [-3.6, 3.27, 20.11], [-1.66, 0.52, 20.11], [-5.41, -0.07, 20.57], [-6.88, -1.11, 20.83], [-2.63, 1.89, 21.2], [-4.4, 0.64, 22.14], [-7.37, -1.45, 22.46], [-8.81, -2.47, 22.89], [-8.84, -0.78, 23.26], [-7.23, -3.06, 23.25], [-6.19, -1.77, 23.78], [-7.26, -0.23, 23.79], [-2.64, 3.11, 24.36], [-1.51, 1.49, 24.37], [-6.93, -2.89, 24.97], [-8.57, -0.57, 24.97], [-6.92, -1.14, 25.25], [-8.47, -2.23, 25.73], [-5.19, 0.07, 25.79], [-4.59, 4.26, 7.38], [-7.25, 2.38, 8.24], [-8.61, 1.42, 8.32], [-5.27, -1.92, 8.65], [-7.11, 0.68, 8.65], [-6.13, 1.94, 9.52], [-3.76, -1.42, 9.52], [-6.19, -3.21, 9.61], [-8.63, 0.24, 9.61], [-7.13, 0.76, 10.42], [-5.21, -1.96, 10.42], [-3.65, -2.58, 10.88], [-5.09, -3.6, 11.11], [-0.88, -0.62, 11.51], [-6.19, 3.13, 12.47], [-9.05, 1.11, 12.83], [-10.51, 0.08, 13.08], [-5.24, 1.75, 13.54], [-3.64, -0.51, 13.54], [-7.95, 0.73, 14.33], [-5.51, -2.73, 14.33], [-6.2, 0.53, 14.48], [-5.11, -1.02, 14.48], [-3.6, -0.49, 15.27], [-5.2, 1.77, 15.27], [-8.95, 1.18, 15.73], [-10.42, 0.15, 15.98], [-6.19, 3.14, 16.34], [-7.97, 1.88, 17.31], [-3.74, 4.87, 17.67], [-5.2, 3.83, 17.93], [-7.01, 0.49, 18.39], [-5.41, -1.77, 18.39], [-4.41, -0.53, 19.18], [-5.51, 1.02, 19.18], [-2.66, -0.72, 19.32], [-5.11, 2.74, 19.32], [-5.38, -1.74, 20.11], [-6.97, 0.52, 20.11], [-3.64, 4.93, 20.57], [-5.11, 3.9, 20.83], [-7.95, 1.88, 21.13], [-6.22, -4.39, 22.16], [-5.45, 3.65, 22.59], [-6.88, 2.63, 22.62], [-3.43, -0.73, 23.21], [-5.36, 2.02, 23.23], [-4.48, 3.19, 24.32], [-2.03, -0.28, 24.31], [-4.49, -1.99, 23.85], [-6.9, 1.44, 23.86], [-5.6, 1.87, 24.98], [-3.66, -0.9, 24.94], [-2.22, -1.54, 25.69], [-3.72, -2.63, 25.32], [-9.01, 1.14, 26.03], [-4.1, -1.47, 46.38], [-7.3, -3.73, 46.38], [-4.74, 3.56, 45.82], [-6.29, -1.77, 45.72], [-9.85, -0.51, 45.53], [-6.29, 2.01, 45.53], [-2.56, 0.46, 45.84], [-7.69, 0.22, 45.33], [-4.57, 0.74, 44.55], [-2.14, 2.46, 44.54], [-6.53, 2.79, 43.58], [-10.49, -0.03, 43.58], [-5.98, -2.2, 43.5], [-4.2, 2.78, 42.91], [-7.96, -3.18, 42.76], [-4.39, -0.66, 42.76], [-8.14, 0.86, 42.58], [-2.82, 0.85, 42.02], [-5.97, 0.48, 41.63], [-8.46, -1.33, 41.6], [-4.2, -2.02, 40.95], [-6.7, -3.83, 40.98], [-4.61, 3.37, 40.59], [-6.34, -1.69, 39.96], [-9.7, -0.69, 39.84], [-6.16, 1.81, 39.84], [-2.45, 0.3, 39.72], [-7.71, 0.26, 39.09], [-4.58, 0.64, 38.73], [-2.09, 2.44, 38.7], [-2.81, -1.86, 38.06], [-0.31, -0.06, 38.08], [-5.94, -2.25, 37.7], [-4.21, 2.81, 37.06], [-7.93, -3.2, 36.95], [-4.39, -0.69, 36.94], [-8.1, 0.81, 36.83], [-2.84, 0.86, 36.19], [-5.97, 0.48, 35.83], [-8.46, -1.33, 35.8], [-4.2, -2.02, 35.16], [-6.7, -3.83, 35.19], [-4.61, 3.37, 34.8], [-6.34, -1.69, 34.17], [-9.7, -0.69, 34.05], [-6.16, 1.81, 34.05], [-2.45, 0.3, 33.93], [-7.71, 0.26, 33.3], [-4.58, 0.64, 32.94], [-2.09, 2.44, 32.91], [-2.85, -1.76, 32.31], [-0.39, 0.0, 32.35], [-5.99, -2.2, 31.76], [-4.21, 2.83, 31.26], [-7.97, -3.18, 31.17], [-4.39, -0.64, 31.13], [-8.0, 0.82, 31.01], [-2.8, 0.8, 30.3], [-5.74, 1.03, 30.33], [-9.0, -1.31, 30.32], [-4.27, -2.05, 29.32], [-7.09, -3.82, 29.14], [-4.6, 3.44, 28.9], [-6.3, -1.83, 28.15], [-9.64, -0.69, 28.37], [-6.15, 1.87, 28.34], [-2.29, 0.42, 28.13], [-7.52, 0.06, 28.49], [-4.71, 0.28, 27.52], [-8.77, -2.42, 27.12]], "relaxed_positions_A": [[-6.36, -0.75, 7.38], [-1.94, 2.38, 8.24], [-3.3, 1.42, 8.32], [-3.49, 3.08, 8.65], [-1.79, 0.68, 8.65], [-7.91, -3.06, 9.52], [-9.07, -1.42, 9.52], [-4.42, 1.8, 9.61], [-3.31, 0.24, 9.61], [-1.82, 0.76, 10.42], [-3.43, 3.04, 10.42], [-1.88, 2.43, 10.88], [-3.32, 1.41, 11.11], [-6.19, -0.62, 11.51], [-7.97, -1.88, 12.47], [-3.74, 1.11, 12.83], [-5.2, 0.08, 13.08], [-7.01, -3.26, 13.54], [-8.95, -0.51, 13.54], [-2.64, 0.73, 14.33], [-3.74, 2.28, 14.33], [-0.89, 0.53, 14.48], [-3.33, 3.99, 14.48], [-8.91, -0.49, 15.27], [-6.97, -3.23, 15.27], [-3.64, 1.18, 15.73], [-5.11, 0.15, 15.98], [-7.96, -1.87, 16.34], [-2.66, 1.88, 17.31], [-5.51, -0.14, 17.67], [-6.97, -1.17, 17.93], [-1.7, 0.49, 18.39], [-3.64, 3.24, 18.39], [-9.72, -0.53, 19.18], [-7.28, -3.98, 19.18], [-7.97, -0.72, 19.32], [-6.88, -2.27, 19.32], [-3.6, 3.27, 20.11], [-1.66, 0.52, 20.11], [-5.41, -0.07, 20.57], [-6.88, -1.11, 20.83], [-2.65, 1.89, 21.22], [-4.41, 0.64, 22.16], [-7.37, -1.45, 22.46], [-8.82, -2.47, 22.89], [-8.84, -0.77, 23.26], [-7.23, -3.05, 23.25], [-6.2, -1.77, 23.8], [-7.28, -0.24, 23.81], [-2.65, 3.1, 24.37], [-1.51, 1.49, 24.37], [-6.95, -2.89, 24.97], [-8.58, -0.58, 24.99], [-6.94, -1.15, 25.27], [-8.47, -2.23, 25.75], [-5.19, 0.07, 25.81], [-4.59, 4.26, 7.38], [-7.25, 2.38, 8.24], [-8.61, 1.42, 8.32], [-5.27, -1.92, 8.65], [-7.11, 0.68, 8.65], [-6.13, 1.94, 9.52], [-3.76, -1.42, 9.52], [-6.19, -3.21, 9.61], [-8.63, 0.24, 9.61], [-7.13, 0.76, 10.42], [-5.21, -1.96, 10.42], [-3.65, -2.58, 10.88], [-5.09, -3.6, 11.11], [-0.88, -0.62, 11.51], [-6.19, 3.13, 12.47], [-9.05, 1.11, 12.83], [-10.51, 0.08, 13.08], [-5.24, 1.75, 13.54], [-3.64, -0.51, 13.54], [-7.95, 0.73, 14.33], [-5.51, -2.73, 14.33], [-6.2, 0.53, 14.48], [-5.11, -1.02, 14.48], [-3.6, -0.49, 15.27], [-5.2, 1.77, 15.27], [-8.95, 1.18, 15.73], [-10.42, 0.15, 15.98], [-6.19, 3.14, 16.34], [-7.97, 1.88, 17.31], [-3.74, 4.87, 17.67], [-5.2, 3.83, 17.93], [-7.01, 0.49, 18.39], [-5.41, -1.77, 18.39], [-4.41, -0.53, 19.18], [-5.51, 1.02, 19.18], [-2.66, -0.72, 19.32], [-5.11, 2.74, 19.32], [-5.38, -1.74, 20.11], [-6.97, 0.52, 20.11], [-3.64, 4.93, 20.57], [-5.11, 3.9, 20.83], [-7.96, 1.88, 21.14], [-6.22, -4.39, 22.17], [-5.46, 3.64, 22.59], [-6.89, 2.63, 22.62], [-3.44, -0.74, 23.23], [-5.38, 2.01, 23.25], [-4.49, 3.19, 24.33], [-2.04, -0.28, 24.32], [-4.49, -1.99, 23.86], [-6.92, 1.44, 23.88], [-5.62, 1.88, 25.0], [-3.65, -0.91, 24.95], [-2.22, -1.54, 25.77], [-3.74, -2.62, 25.32], [-9.03, 1.14, 26.05], [-4.06, -1.49, 46.44], [-7.26, -3.75, 46.43], [-4.7, 3.54, 45.88], [-6.25, -1.78, 45.77], [-9.81, -0.52, 45.58], [-6.25, 1.99, 45.59], [-2.52, 0.45, 45.9], [-7.65, 0.2, 45.39], [-4.53, 0.73, 44.6], [-2.1, 2.45, 44.6], [-6.49, 2.77, 43.64], [-10.45, -0.04, 43.63], [-5.94, -2.22, 43.56], [-4.16, 2.77, 42.96], [-7.92, -3.2, 42.82], [-4.35, -0.67, 42.82], [-8.1, 0.84, 42.64], [-2.78, 0.84, 42.08], [-5.93, 0.47, 41.68], [-8.42, -1.34, 41.65], [-4.16, -2.04, 41.01], [-6.66, -3.84, 41.04], [-4.57, 3.35, 40.65], [-6.3, -1.7, 40.02], [-9.66, -0.71, 39.9], [-6.12, 1.8, 39.9], [-2.41, 0.29, 39.78], [-7.67, 0.24, 39.15], [-4.54, 0.62, 38.79], [-2.05, 2.43, 38.76], [-2.77, -1.88, 38.11], [-0.27, -0.07, 38.14], [-5.9, -2.26, 37.75], [-4.17, 2.79, 37.12], [-7.89, -3.21, 37.0], [-4.35, -0.71, 37.0], [-8.06, 0.8, 36.88], [-2.8, 0.85, 36.25], [-5.93, 0.47, 35.89], [-8.42, -1.34, 35.86], [-4.16, -2.04, 35.22], [-6.66, -3.84, 35.24], [-4.57, 3.35, 34.86], [-6.3, -1.7, 34.23], [-9.66, -0.71, 34.1], [-6.12, 1.8, 34.11], [-2.41, 0.29, 33.99], [-7.67, 0.24, 33.35], [-4.54, 0.62, 33.0], [-2.05, 2.43, 32.97], [-2.82, -1.8, 32.37], [-0.33, -0.02, 32.4], [-5.96, -2.21, 31.82], [-4.17, 2.8, 31.32], [-7.92, -3.2, 31.23], [-4.35, -0.67, 31.2], [-7.96, 0.8, 31.06], [-2.77, 0.79, 30.39], [-5.72, 0.96, 30.36], [-8.89, -1.35, 30.33], [-4.2, -2.03, 29.37], [-7.02, -3.84, 29.23], [-4.56, 3.43, 29.0], [-6.27, -1.81, 28.29], [-9.62, -0.71, 28.4], [-6.1, 1.87, 28.38], [-2.27, 0.39, 28.22], [-7.51, 0.09, 28.49], [-4.71, 0.24, 27.54], [-8.76, -2.45, 27.12]], "largest_force_eV_per_A": 0.073}, "notes_on_the_results": {"warnings": ["Alone, the slab of B₆As has states deep in its gap, as a face that isn't fully reconstructed does. Its bare levels, the dipole and the work may therefore be far from a real surface's, and so may the line-up where the crystals hardly bond.", "The joined cell has next to no gap in r²SCAN, so the offsets depend on how the states there are filled."]}, "run_times": ["structure search with the learned potential PET-MAD and D3 (182 atoms): 551 s on 16 vCPUs (AMD EPYC).", "r²SCAN+rVV10 potentials and edges of a bulk crystal in our DFT code, 2 runs (14 to 20 atoms): 6 to 8 s each on 16 vCPUs (AMD EPYC).", "HSE06 band edges of a bulk crystal in our DFT code (14 atoms): 7 s on 16 vCPUs (AMD EPYC).", "HSE06 band edges of a bulk crystal in our DFT code (20 atoms): 29 s on 60 vCPUs (AMD EPYC).", "r²SCAN+rVV10 relaxation of a slab in our DFT code, 3 runs (70 to 182 atoms): 81 to 515 s each on 16 vCPUs (AMD EPYC, Intel Xeon).", "r²SCAN+rVV10 single point of a slab in our DFT code, 3 runs (70 to 182 atoms): 50 to 206 s each on 16 vCPUs (AMD EPYC, Intel Xeon)."]}